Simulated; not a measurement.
{"what": "One Cl atom of 5 eV hits Si(100)-(2×1), with one F on each dimer atom, along the normal, as an ion from a plasma would", "aimed_at": "a point 0.1 Å from the highest Si atom", "series": "Other records change one of the energy, the projectile, the angle, the aim and the surface.", "method": "Born–Oppenheimer dynamics on r²SCAN forces from plane-wave PAW DFT in VASP, at a cutoff of 400 eV, with the PAW files Si_GW, H_GW, F_GW_new and Cl_h, the Γ point, Gaussian smearing of 0.08 eV and no dipole correction. Our script moved the atoms by velocity Verlet, with a varying time step. The slab was relaxed in r²SCAN, to forces of 0.02 eV/Å, and starts at rest, with no thermal or zero-point motion. The Cl arrives as a neutral atom with 5 eV far from the surface, and stands for an ion that has been neutralised on its way in. It starts spin-polarised, and the total spin is free to change. The atoms at the slab's back are on weak springs, with friction and a mass of at least 16 daltons, so that they take up the shock as a deep solid would. Atoms over 6.1 Å to the side of the first contact have a weaker friction, which takes up what would have spread sideways, unless the projectile has touched them or they're off their sites. Spin-polarised states are tried as atoms come loose. They're also tried every 70 steps while a bond is broken. If a trial's state is lower, and the atom or group that gains the moment is loose, that gets the difference back as motion, having been pulled back by too high a state. Otherwise the difference is lost. Whatever comes clear of the slab is taken out of the cell, and its energy is corrected for the rest of its way by calculating it and the slab apart. The run ends 60 fs after the last atom had 1 eV or was on its way out, or at a limit of time or steps. It goes on for up to 510 fs after the hardest collision while a halogen, or a projectile heavier than He, is driven in and most of the energy is potential, since it may then rebound. If a bond has changed, an atom other than H is over 2 Å from its place, or the slab has gained or lost an atom, it's then relaxed with its back held, which is a sudden quench.", "surface": "The slab was cut from the bulk crystal, with 7 atomic layers and an H-capped back. The lowest 2 layers and their H are held. For this impact it was repeated sideways, to 2 times the area and thickened by 2.7 Å of its crystal. The cell is Si₁₄₄F₁₆H₃₂, over 236 Å², and 13.2 Å thick. Here only 64 atoms count as its back, and the rest are free.", "known_errors": "This is one trajectory, and no yield or mean. The first collision changes smoothly with the aim and the energy, but what leaves and what damage stays can change wholly with a shift of a few tenths of an Å, as a real surface's vibrations would bring. The surface is undamaged, where one under a plasma is soon disordered. The electrons stay in their ground state, so an ion's neutralisation energy and any heating of the electrons are left out. Along the part of its path that lies no more than 1 Å outside the slab, Lindhard and Scharff's formula puts the projectile's loss to them at 0.3 eV (6% of its energy), which is only a rough guide for so slow an atom. The usual cells' sizes and frictions were tested with the learned potential NEP89 and a ZBL repulsion, on 780 impacts of Ar at 25 to 75 eV on 13 surfaces, against cells of about 800 to 1,500 atoms, which for the amorphous ones were wider but no deeper. The projectile's fate was the same in 97%, and the energy that it kept differed by a mean 0.4% of the impact's. Where either cell lost an atom off its top, both lost as many in about 70%. The counts of broken bonds differed by 28% of their mean. This sort of impact hasn't been checked against measurements.", "depths": "Depths count down from the host's top, which is the highest atom of its own elements in the slab at rest, outside any loose molecule, and are negative above that. Bonds are judged by distance.", "first_atoms_near_the_line_of_flight_in_r²SCAN": [{"atom": "F", "depth_Å": -1.51, "off_the_line_by_Å": 0.59, "bonded_to": "1 Si", "its_shortest_bond_Å": 1.61, "Bader_charge_e": -0.84}, {"atom": "Si", "depth_Å": 0.0, "off_the_line_by_Å": 0.1, "bonded_to": "3 Si and 1 F", "its_shortest_bond_Å": 1.61, "Bader_charge_e": 0.87}, {"atom": "Si", "depth_Å": 1.2, "off_the_line_by_Å": 1.95, "bonded_to": "4 Si", "its_shortest_bond_Å": 2.35}, {"atom": "Si", "depth_Å": 4.0, "off_the_line_by_Å": 1.18, "bonded_to": "4 Si", "its_shortest_bond_Å": 2.34}], "outcome_in_r²SCAN": "The Cl stays, and once relaxed lies 1.9 Å above the host's top, bonded to 1 Si (2.06 Å). Nothing leaves within 390 fs. Once relaxed, atoms of the slab that have moved by over 1 Å: 1 F (it began 1.5 Å above the host's top). The furthest move is 2.13 Å. Bonds between its remaining atoms that are broken: 1 Si–Si. New ones: none.", "the_trajectory_in_r²SCAN": {"fs": 390, "steps": 169, "the_projectile's_greatest_depth_Å": -0.6, "its_closest_approaches_Å": {"F": 1.79, "Si": 2.0}, "greatest_kinetic_energy_of_one_of_the_slab's_atoms_eV": {"Si": {"in_the_trajectory": 2.42, "from_a_head-on_collision_of_two_free_atoms": 4.93}, "F": {"in_the_trajectory": 3.07, "from_a_head-on_collision_of_two_free_atoms": 4.54}}, "where_the_energy_is_at_the_end_eV": {"the_motion_of_all_that_left": 0.0, "the_motion_of_all_that_stayed": 3.08, "potential_energy": 0.99, "taken_up_by_friction": 1.02, "lost_by_the_total's_error": -0.1}, "some_steps": {"columns": ["fs", "the projectile's depth, Å", "its kinetic energy, eV", "its nearest atom, Å", "the slab's kinetic energy, eV", "the potential energy, eV"], "rows": [[1.3, -4.7, 5.12, "F 3.24", 0.0, -0.12], [13.2, -4.07, 5.08, "F 2.63", 0.0, -0.08], [25.4, -3.44, 4.44, "F 2.05", 0.04, 0.53], [35.5, -3.01, 2.37, "F 1.79", 0.87, 1.79], [42.6, -2.8, 1.34, "F 1.91", 2.47, 1.22], [67.6, -2.31, 1.32, "F 2.64", 3.25, 0.51], [90.1, -1.72, 1.47, "Si 2.11", 2.82, 0.78], [118.0, -1.14, 0.78, "Si 2.09", 3.58, 0.68], [197.8, -0.66, 0.23, "Si 2.07", 2.31, 2.4], [239.4, -1.22, 0.5, "Si 2.14", 3.41, 0.94], [279.4, -1.73, 0.34, "Si 2.04", 3.98, 0.4], [360.5, -2.34, 0.24, "Si 2.09", 3.06, 0.93]]}}, "the_hardest_collision": {"about": "The step with the greatest force on the projectile, before anything had left. Its potential energy counts from the slab at rest and the projectile far away, and is a single point in each method on r²SCAN's structures. ", "fs": 35.5, "depth_Å": -3.01, "nearest_atom": "F", "distance_Å": 1.79, "r²SCAN_force_eV_per_Å": 7.6, "the_projectile's_kinetic_energy_eV": 2.37, "potential_energy_eV": {"r²SCAN": 1.79, "r²SCAN+rVV10": 1.69, "PBEsol": 1.46, "RPBE": 1.99}, "the_methods'_spread": "0.53 eV, which is 11% of the impact's energy"}, "afterwards": {"about": "The slab was relaxed in r²SCAN to forces of 0.04 eV/Å, which can leave a few tenths of an eV of strain. The lasting energy is that of this slab over the untouched slab's and the free projectile's. The other methods' are single points on r²SCAN's structures. One k-point couples the damage to its periodic images, so each method's value includes +0.02 eV, by which a shifted 2×2 mesh changes r²SCAN's on the same structures.", "lasting_energy_eV (negative is downhill)": {"r²SCAN": -2.06, "r²SCAN+rVV10": -2.21, "PBEsol": -2.2, "RPBE": -1.6}, "methods_on_its_sign": "they agree", "starting_places_with_no_like_atom_within_1_Å": "1 F", "net_moment_before_and_after_μB": [0.0, 1.0], "the_projectile's_place": "1.55 -1.68 1.93", "the_furthest_moves_of_over_1_Å": ["F from 1.99 -2.12 1.52 to 3.34 -3.46 0.55"]}, "starting_structure": {"about": "36 atoms at and beneath the first contact, relaxed in r²SCAN. All places are in Cartesian Å, with x and y from the aim, and z from the host's top. The line of flight crosses x = y = 0 at z = 0.00.", "cell": [[10.872, 10.872, 0.0], [-10.872, 10.872, 0.0], [0.0, 0.0, 27.2]], "r²SCAN_gap_on_these_k-points_eV": 1.16, "atoms": ["F 1.99 -2.12 1.52", "F 4.71 0.59 1.52", "F -3.45 3.31 1.52", "F -0.73 -4.84 1.52", "F -0.48 0.35 1.51", "F 2.24 3.06 1.51", "F -3.20 -2.37 1.51", "Si -0.09 -0.03 0.00", "Si 1.62 -1.74 0.00", "Si 2.62 2.68 0.00", "Si -2.81 -2.75 0.00", "Si 4.33 0.97 0.00", "Si -1.10 -4.46 0.00", "Si -3.82 3.69 0.00", "Si 3.42 -0.83 -1.19", "Si -2.01 4.60 -1.19", "Si -4.73 1.88 -1.19", "Si 0.82 1.77 -1.20", "Si -1.90 -0.95 -1.20", "Si 0.71 -3.55 -1.20", "Si 3.54 4.49 -1.20", "Si -4.62 -3.66 -1.20", "Si -0.60 3.19 -2.46", "Si -3.31 0.47 -2.46", "Si 4.84 -2.25 -2.46", "Si 2.12 -4.97 -2.46", "Si 2.12 0.47 -2.67", "Si -0.59 -2.25 -2.67", "Si -1.95 1.83 -3.85", "Si 0.77 4.54 -3.85", "Si -4.67 -0.89 -3.85", "Si 0.77 -0.89 -4.00", "Si 3.48 1.83 -4.00", "Si -1.95 -3.61 -4.00", "Si -0.62 0.49 -5.28", "Si 2.15 -2.28 -5.28"]}, "run_times": ["r²SCAN relaxation in VASP (192 atoms): 1,748 s on 32 vCPUs (AMD EPYC).", "single points of a free atom or molecule in VASP, in several spin states (r²SCAN) (1 atoms): 28 s on 16 vCPUs (AMD EPYC).", "a leg of a r²SCAN trajectory in VASP, 7 runs (193 atoms): 4,352 to 8,475 s each on 32 vCPUs (AMD EPYC, Intel Xeon).", "r²SCAN relaxation in VASP, after an impact (193 atoms): 6,290 s on 32 vCPUs (AMD EPYC).", "single points in VASP (r²SCAN, r²SCAN+rVV10, PBEsol, RPBE), 3 runs (192 to 193 atoms): 603 to 888 s each on 32 vCPUs (AMD EPYC, Intel Xeon).", "single points of a free atom or molecule in VASP, in several spin states (r²SCAN, r²SCAN+rVV10, PBEsol, RPBE) (1 atoms): 68 s on 16 vCPUs (AMD EPYC).", "single point in VASP (r²SCAN), 2 runs (192 to 193 atoms): 1,005 to 2,040 s each on 32 vCPUs (AMD EPYC, Intel Xeon).", "r²SCAN single point in VASP, with Bader's charges by critic2 (192 atoms): 302 s on 32 vCPUs (Intel Xeon)."]}